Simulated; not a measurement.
{"subject": "Diffusion of the Ti vacancy along the Σ13 (510)[001] symmetric tilt boundary of TiN (rock salt)", "series": ["Vacancies, alone or with a guest, diffusing along the Σ13 (510)[001] symmetric tilt boundary of TiN (rock salt), in which the moving element changes", "Diffusion of the Ti vacancy along grain boundaries of TiN (rock salt), in which the boundary changes"], "method": "Plane-wave PAW r²SCAN, at a cutoff of 510 eV, with no spin–orbit coupling, zero-point energy, tunnelling or entropy. The periodic cell has 232 sites and one defect, 8.5 Å from its images. Its size is fixed, as are the atoms at its second boundary, 13.3 Å away. The perfect crystal's cell has 128 sites, and meshes that are about as dense. A learned potential proposed the defect's forms and the hops between them, some of several atoms at once, within about 4.5 Å of the boundary. An optimiser of ours then relaxed on r²SCAN's forces the forms that might be lowest, and the forms and saddles of the lowest routes, aiming at 0.03 eV/Å, on 4 k-points and with a Gaussian smearing of 0.25 eV. Those runs had no spin. Hops in which atoms pass from site to site in a ring round the cell were left out. Each relaxed hop was traced from end to end, in steps that move no atom by more than about 1 Å, so a short one may have no points but its ends and its top. No frequencies were calculated. Each energy is a single point on 24 k-points, with a search for lower electronic states, extrapolated from a smearing of 0.15 eV. There the program solves a few k-points and interpolates to the rest, and the search's trials take a coarser mesh. The other methods are such single points on r²SCAN's deciding structures, on 24 k-points, scaled to their own volume of TiN: PBEsol (480 eV, lengths × 0.9931) and RPBE (480 eV, lengths × 1.01). Lengths, charges and moments are r²SCAN's. A route is a chain of hops that carries the defect on without end, at least partly along the named direction, and its migration barrier is its highest point over that defect's lowest form. Of the host's atoms only Ti was sent from site to site, so forms and routes with antisites weren't sought, though any that turned up count. They could raise or lower the barrier. The clean boundary has the crystal's composition, and a strongly bound defect may mean that a real one doesn't. Each migration barrier counts from the lowest state in its own cell, so where the boundary binds the mover it can have a higher one than the crystal and still carry more.", "known_errors": "In random cases without a gap, a second search, twice as hard and on another potential, changed the easiest direction's value by 0.03 eV on average (2% of the mean value), and by over 0.1 eV in 4 of 32, and the other direction's by 0.02 eV on average (1% of the mean value), and by over 0.1 eV in 3 of 32. In tests, mostly of metals' grain boundaries, a new search in a cell of about twice the area changed the easiest direction's value by 0.15 eV on average (8% of the mean value), and by over 0.1 eV in 7 of 12, and the other direction's by 0.13 eV on average (6% of the mean value), and by over 0.1 eV in 3 of 11. One ordered boundary or interface at 0 K isn't a real one, which is more disordered and has many routes.", "lab_check": "Too few measurements could be compared to pass or fail our migration barriers in conducting compounds. The mean error of r²SCAN was 1.56 eV for 3 loosely measured activation energies of guests in films of TiN (205% of their size, with all of ours too high). Such measurements disagree widely, and a film may have open gaps between its grains.", "clean_boundary": {"method": "r²SCAN", "crystal": "rock salt", "sigma": 13, "disorientation_deg": 22.62, "energy_J_m2": 2.165, "excess_volume_A": 1.24, "work_of_separation_J_m2": 1.45, "roomiest_hole_radius_A": 2.83, "roomiest_hole_radius_in_the_bulk_A": 1.83, "repeat_in_coincidence_cells": 1, "found_by": "A search of 475 trials on interatomic potentials, ranked by the learned PET-MAD, varied the grains' slide, the boundary's number of atoms and its repeat, at the crystal's composition. r²SCAN relaxed the lowest candidates, and this is the lowest of those that ended soundly, or the simplest that ties with it."}, "in_the_perfect_crystal": [{"defect": "the Ti vacancy", "searched": {"PET-MAD": {"starts": 5, "forms": 1, "paths": 2}, "r²SCAN": {"forms": 1, "paths": 1, "further_tops_looked_at": 1}}, "forms": [{"form": "A", "emptiest_Ti_site_before_it_was_emptied": {"neighbours_A": {"N": [2.12, 2.12, 2.12, 2.12, 2.12, 2.12]}, "next_atom_beyond_those_A": 2.99, "Voronoi_volume_A3": 9.5}, "nearest_atom_to_that_site_now_A": 2.18, "over_the_lowest_form_eV": {"r²SCAN": 0.0}}], "main_hops": [{"hop": 1, "between_forms": ["A", "A"], "atoms_that_move_A": [["Ti", 2.84]], "Ti_at_the_top": {"neighbours_A": {"N": [1.86, 1.86, 2.13, 2.13]}, "next_atom_beyond_those_A": 2.47, "Voronoi_volume_A3": 10.8, "Bader_charge_e": 1.8}, "top_over_its_two_ends_eV": {"r²SCAN": [3.87, 3.87]}, "top_over_the_lowest_form_eV": {"r²SCAN": 3.87}}], "lowest_route_in_any_direction": {"hops_in_a_repeat": 1, "repeat_A": 3.0, "highest_hop": 1, "migration_barrier_eV": {"r²SCAN": 3.87, "PBEsol": 4.01, "RPBE": 3.53}}}], "at_the_boundary": [{"defect": "the Ti vacancy", "searched": {"PET-MAD": {"starts": 41, "forms": 12, "paths": 138}, "r²SCAN": {"forms": 8, "paths": 6, "further_tops_looked_at": 9}}, "forms": [{"form": "A", "emptiest_Ti_site_before_it_was_emptied": {"height_A": 3.34, "neighbours_A": {"N": [2.1, 2.12, 2.12, 2.12, 2.16, 2.27]}, "next_atom_beyond_those_A": 2.8, "Voronoi_volume_A3": 9.8}, "nearest_atom_to_that_site_now_A": 2.14, "over_the_lowest_form_eV": {"r²SCAN": 0.0}}, {"form": "B", "emptiest_Ti_site_before_it_was_emptied": {"height_A": 3.73, "neighbours_A": {"N": [2.11, 2.12, 2.12, 2.12, 2.13, 2.22]}, "next_atom_beyond_those_A": 2.92, "Voronoi_volume_A3": 9.7}, "nearest_atom_to_that_site_now_A": 2.13, "over_the_lowest_form_eV": {"r²SCAN": 0.01}}, {"form": "C", "emptiest_Ti_site_before_it_was_emptied": {"height_A": 4.16, "neighbours_A": {"N": [2.1, 2.11, 2.12, 2.12, 2.12, 2.19]}, "next_atom_beyond_those_A": 2.86, "Voronoi_volume_A3": 9.6}, "nearest_atom_to_that_site_now_A": 2.14, "over_the_lowest_form_eV": {"r²SCAN": 0.09}}, {"form": "D", "emptiest_Ti_site_before_it_was_emptied": {"height_A": 2.61, "neighbours_A": {"N": [1.99, 2.04, 2.12, 2.12, 2.17]}, "next_atom_beyond_those_A": 2.86, "Voronoi_volume_A3": 13.0}, "nearest_atom_to_that_site_now_A": 2.07, "over_the_lowest_form_eV": {"r²SCAN": 0.43}}, {"form": "E", "emptiest_Ti_site_before_it_was_emptied": {"height_A": 0.97, "neighbours_A": {"N": [1.93, 1.99, 2.05, 2.12, 2.12]}, "next_atom_beyond_those_A": 2.8, "Voronoi_volume_A3": 11.3}, "nearest_atom_to_that_site_now_A": 1.94, "over_the_lowest_form_eV": {"r²SCAN": 0.54}}, {"form": "F", "emptiest_Ti_site_before_it_was_emptied": {"height_A": 1.25, "neighbours_A": {"N": [2.06, 2.1, 2.12, 2.12, 2.16, 2.37]}, "next_atom_beyond_those_A": 2.92, "Voronoi_volume_A3": 10.0}, "nearest_atom_to_that_site_now_A": 2.13, "over_the_lowest_form_eV": {"r²SCAN": 0.72}}, {"form": "G", "emptiest_Ti_site_before_it_was_emptied": {"height_A": 1.74, "neighbours_A": {"N": [2.01, 2.07, 2.12, 2.12, 2.13]}, "next_atom_beyond_those_A": 2.9, "Voronoi_volume_A3": 11.4}, "nearest_atom_to_that_site_now_A": 2.11, "over_the_lowest_form_eV": {"r²SCAN": 0.83}}, {"form": "H", "emptiest_Ti_site_before_it_was_emptied": {"height_A": 1.25, "neighbours_A": {"N": [2.06, 2.1, 2.12, 2.12, 2.16, 2.37]}, "next_atom_beyond_those_A": 2.92, "Voronoi_volume_A3": 10.0}, "nearest_atom_to_that_site_now_A": 2.16, "over_the_lowest_form_eV": {"r²SCAN": 0.96}}], "main_hops": [{"hop": 1, "between_forms": ["F", "F"], "atoms_that_move_A": [["Ti", 3.17]], "Ti_at_the_top": {"height_A": 0.24, "neighbours_A": {"N": [1.94, 1.96, 1.98]}, "next_atom_beyond_those_A": 2.42, "Voronoi_volume_A3": 12.0, "Bader_charge_e": 1.78}, "top_over_its_two_ends_eV": {"r²SCAN": [2.18, 2.18]}, "top_over_the_lowest_form_eV": {"r²SCAN": 2.9}}, {"hop": 2, "between_forms": ["C", "D"], "atoms_that_move_A": [["Ti", 2.71]], "Ti_at_the_top": {"height_A": 3.27, "neighbours_A": {"N": [1.91, 1.92, 2.1, 2.24]}, "next_atom_beyond_those_A": 2.45, "Voronoi_volume_A3": 11.1, "Bader_charge_e": 1.79}, "top_over_its_two_ends_eV": {"r²SCAN": [3.19, 2.85]}, "top_over_the_lowest_form_eV": {"r²SCAN": 3.28}}, {"hop": 3, "between_forms": ["F", "G"], "atoms_that_move_A": [["Ti", 2.77]], "Ti_at_the_top": {"height_A": 1.64, "neighbours_A": {"N": [1.93, 1.96]}, "next_atom_beyond_those_A": 2.38, "Voronoi_volume_A3": 13.4, "Bader_charge_e": 1.61}, "top_over_its_two_ends_eV": {"r²SCAN": [2.64, 2.53]}, "top_over_the_lowest_form_eV": {"r²SCAN": 3.36}}, {"hop": 4, "between_forms": ["C", "G"], "atoms_that_move_A": [["Ti", 2.75]], "Ti_at_the_top": {"height_A": 2.96, "neighbours_A": {"N": [1.91, 1.92, 2.1, 2.3]}, "next_atom_beyond_those_A": 2.45, "Voronoi_volume_A3": 11.2, "Bader_charge_e": 1.77}, "top_over_its_two_ends_eV": {"r²SCAN": [3.62, 2.89]}, "top_over_the_lowest_form_eV": {"r²SCAN": 3.72}}, {"hop": 5, "between_forms": ["E", "F"], "atoms_that_move_A": [["Ti", 2.79]], "Ti_at_the_top": {"height_A": 1.36, "neighbours_A": {"N": [1.9, 1.94, 2.09]}, "next_atom_beyond_those_A": 2.41, "Voronoi_volume_A3": 11.3, "Bader_charge_e": 1.75}, "top_over_its_two_ends_eV": {"r²SCAN": [3.28, 3.11]}, "top_over_the_lowest_form_eV": {"r²SCAN": 3.83}}], "lowest_route_along_[001]": {"hops_in_a_repeat": 2, "repeat_A": {"[001]": 4.23, "[1-50]": 0.0}, "highest_hop": 1, "migration_barrier_eV": {"r²SCAN": 2.9, "PBEsol": 2.98, "RPBE": 2.7}}, "lowest_route_along_[1-50]": {"hops_in_a_repeat": 5, "repeat_A": {"[001]": 4.23, "[1-50]": 10.79}, "highest_hop": 5, "migration_barrier_eV": {"r²SCAN": 3.83, "PBEsol": 3.82, "RPBE": 3.54}}}], "result": {"in the perfect crystal": {"migration_barrier_eV": {"r²SCAN": 3.87, "PBEsol": 4.01, "RPBE": 3.53}}, "along [001]": {"migration_barrier_eV": {"r²SCAN": 2.9, "PBEsol": 2.98, "RPBE": 2.7}}, "along [1-50]": {"migration_barrier_eV": {"r²SCAN": 3.83, "PBEsol": 3.82, "RPBE": 3.54}}, "segregation_energy_eV_negative_if_bound": {"r²SCAN": -0.5, "PBEsol": -0.46, "RPBE": -0.52}, "easiest_top_over_the_lowest_state_in_the_perfect_crystal_eV": {"r²SCAN": 2.39, "PBEsol": 2.52, "RPBE": 2.18}, "easiest_direction_less_the_perfect_crystal_eV": {"r²SCAN": -0.97, "PBEsol": -1.04, "RPBE": -0.84}, "agreement": "The methods agree on the sign. In r²SCAN, PBEsol and RPBE the migration barrier is lower along the boundary. They span 0.20 eV, or 19% of the largest.", "with_the_segregation_energy_counted": {"about": "That difference plus the segregation energy is the change in the activation energy of the flux that this defect carries, while it's dilute and in equilibrium with the perfect crystal. A strongly bound one soon fills its sites, and then gains less. Another defect may carry more.", "easiest_direction_less_the_perfect_crystal_eV": {"r²SCAN": -1.48, "PBEsol": -1.5, "RPBE": -1.36}, "agreement": "The methods agree on the sign. In r²SCAN, PBEsol and RPBE that flux has a lower activation energy along the boundary. They span 0.14 eV, or 9% of the largest."}, "log10_rates": {"about": "The common logarithm of (kT/h) exp(−E/kT), per second, with that migration barrier as E. The prefactor is assumed, and entropies and correlation are left out, so it may be off by a few powers of ten. It's for a defect that is already there.", "at_100_C": {"easiest direction": {"r²SCAN": -26.3, "PBEsol": -27.4, "RPBE": -23.6, "spread": 3.8}, "perfect crystal": {"r²SCAN": -39.4, "PBEsol": -41.3, "RPBE": -34.8, "spread": 6.5}}, "at_400_C": {"easiest direction": {"r²SCAN": -8.6, "PBEsol": -9.2, "RPBE": -7.1, "spread": 2.1}, "perfect crystal": {"r²SCAN": -15.8, "PBEsol": -16.9, "RPBE": -13.3, "spread": 3.6}}}}, "structures": {"of": "the Ti vacancy, at the boundary, relaxed in r²SCAN", "cell_A": [[8.4644, 0.0, 0.0], [4.2322, 10.79, 0.0], [0.0, 0.0, 26.5496]], "boundary_at_z_A": 13.27, "symbols": "N N N N N N N N N N N N Ti Ti Ti Ti Ti Ti Ti Ti Ti Ti Ti Ti N N N N N N N N N N N N N N N N N N N N N N N N N N N N N N N N N N N N N N N N N N N N N N N N N N N N N N N N N N N N N N N N N N N N N N N N N N N N N N N N N N N N N N N N N N N N N N N N N N N N N N N N Ti Ti Ti Ti Ti Ti Ti Ti Ti Ti Ti Ti Ti Ti Ti Ti Ti Ti Ti Ti Ti Ti Ti Ti Ti Ti Ti Ti Ti Ti Ti Ti Ti Ti Ti Ti Ti Ti Ti Ti Ti Ti Ti Ti Ti Ti Ti Ti Ti Ti Ti Ti Ti Ti Ti Ti Ti Ti Ti Ti Ti Ti Ti Ti Ti Ti Ti Ti Ti Ti Ti Ti Ti Ti Ti Ti Ti Ti Ti Ti Ti Ti Ti Ti Ti Ti Ti Ti Ti Ti Ti Ti Ti Ti Ti Ti Ti Ti Ti Ti Ti Ti Ti", "lowest_form_A": [[1.06, 7.42, 0.96], [3.17, 5.31, 1.12], [1.06, 3.24, 1.57], [3.17, 3.24, 24.98], [1.06, 5.31, 25.43], [3.17, 7.42, 25.59], [5.29, 7.42, 0.96], [7.41, 5.31, 1.12], [5.29, 3.24, 1.57], [7.41, 3.24, 24.98], [5.29, 5.31, 25.43], [7.41, 7.42, 25.59], [3.17, 7.29, 0.97], [1.06, 5.28, 1.25], [3.17, 3.27, 1.74], [1.06, 3.27, 24.81], [3.17, 5.28, 25.3], [1.06, 7.29, 25.58], [7.41, 7.29, 0.97], [5.29, 5.28, 1.25], [7.41, 3.27, 1.74], [5.29, 3.27, 24.81], [7.41, 5.28, 25.3], [5.29, 7.29, 25.58], [3.18, 1.22, 2.02], [1.06, 10.0, 2.5], [3.18, 7.92, 2.93], [1.06, 5.8, 3.29], [3.17, 3.72, 3.68], [1.06, 1.66, 4.14], [3.17, 10.38, 4.58], [1.06, 8.3, 5.0], [3.17, 6.22, 5.41], [1.06, 4.16, 5.82], [3.17, 2.09, 6.24], [1.06, 0.0, 6.64], [3.18, 8.7, 7.04], [1.06, 6.63, 7.46], [3.18, 4.55, 7.8], [1.06, 2.5, 8.28], [3.18, 0.42, 8.7], [1.06, 9.12, 9.14], [3.18, 7.11, 9.56], [1.03, 5.0, 9.99], [3.18, 2.78, 10.4], [1.06, 0.79, 10.78], [3.17, 9.57, 11.24], [1.06, 7.55, 11.67], [3.18, 5.56, 12.28], [1.07, 3.4, 12.3], [3.18, 3.39, 14.2], [1.06, 5.49, 14.43], [3.18, 7.56, 14.86], [1.06, 9.57, 15.3], [3.17, 0.8, 15.76], [1.06, 2.88, 16.18], [3.17, 4.99, 16.56], [1.06, 7.07, 16.98], [3.17, 9.14, 17.41], [1.06, 0.42, 17.85], [3.17, 2.49, 18.26], [1.06, 4.57, 18.69], [3.17, 6.64, 19.1], [1.06, 8.71, 19.51], [3.17, 0.0, 19.91], [1.06, 2.09, 20.32], [3.17, 4.16, 20.74], [1.06, 6.23, 21.14], [3.18, 8.31, 21.56], [1.06, 10.38, 21.97], [3.17, 1.66, 22.41], [1.06, 3.73, 22.85], [3.17, 5.8, 23.27], [1.06, 7.92, 23.63], [3.18, 10.0, 24.06], [1.06, 1.22, 24.53], [7.41, 1.22, 2.02], [5.29, 10.0, 2.5], [7.41, 7.92, 2.93], [5.29, 5.8, 3.29], [7.41, 3.73, 3.7], [5.29, 1.66, 4.14], [7.41, 10.38, 4.58], [5.29, 8.3, 5.0], [7.41, 6.23, 5.42], [5.29, 4.16, 5.82], [7.41, 2.09, 6.24], [5.29, 0.0, 6.64], [7.41, 8.7, 7.04], [5.29, 6.63, 7.46], [7.41, 4.57, 7.87], [5.29, 2.5, 8.28], [7.41, 0.44, 8.7], [5.29, 9.12, 9.14], [7.41, 7.06, 9.57], [5.32, 5.0, 9.99], [7.41, 2.88, 10.36], [5.28, 0.79, 10.78], [7.41, 9.55, 11.26], [5.28, 7.55, 11.67], [7.41, 5.49, 12.13], [5.28, 3.4, 12.3], [7.41, 3.38, 14.23], [5.29, 5.49, 14.43], [7.41, 7.56, 14.85], [5.29, 9.57, 15.3], [7.41, 0.8, 15.77], [5.29, 2.88, 16.18], [7.41, 5.0, 16.56], [5.29, 7.07, 16.98], [7.41, 9.14, 17.41], [5.29, 0.42, 17.85], [7.41, 2.49, 18.27], [5.29, 4.57, 18.69], [7.41, 6.64, 19.1], [5.29, 8.71, 19.51], [7.41, 0.0, 19.91], [5.29, 2.09, 20.32], [7.41, 4.16, 20.73], [5.29, 6.23, 21.14], [7.41, 8.31, 21.55], [5.29, 10.38, 21.97], [7.41, 1.66, 22.41], [5.29, 3.73, 22.85], [7.41, 5.8, 23.27], [5.29, 7.92, 23.63], [7.41, 10.0, 24.06], [5.29, 1.22, 24.53], [1.06, 1.25, 2.19], [3.17, 10.06, 2.61], [1.06, 7.97, 2.87], [3.17, 5.8, 3.33], [1.06, 3.73, 3.72], [3.17, 1.67, 4.17], [1.06, 10.37, 4.61], [3.18, 8.29, 4.97], [1.06, 6.21, 5.36], [3.17, 4.15, 5.74], [1.06, 2.09, 6.19], [3.17, -0.0, 6.66], [1.06, 8.71, 7.09], [3.18, 6.61, 7.55], [1.12, 4.59, 7.97], [3.17, 2.55, 8.32], [1.05, 0.44, 8.67], [3.18, 9.17, 9.09], [1.12, 7.0, 9.54], [1.12, 2.88, 10.39], [3.18, 0.69, 10.65], [1.07, 9.52, 11.07], [3.18, 7.5, 11.5], [1.06, 5.52, 11.95], [3.18, 3.62, 12.25], [1.07, 3.52, 14.23], [3.18, 5.55, 14.52], [1.06, 7.52, 15.02], [3.18, 9.54, 15.47], [1.06, 0.74, 15.88], [3.17, 2.82, 16.12], [1.06, 4.99, 16.62], [3.18, 7.05, 17.02], [1.06, 9.12, 17.45], [3.18, 0.43, 17.88], [1.06, 2.5, 18.23], [3.17, 4.57, 18.63], [1.06, 6.65, 19.05], [3.17, 8.71, 19.47], [1.06, 0.0, 19.91], [3.17, 2.08, 20.36], [1.06, 4.15, 20.78], [3.17, 6.22, 21.19], [1.06, 8.3, 21.59], [3.17, 10.37, 21.94], [1.06, 1.68, 22.38], [3.17, 3.74, 22.82], [1.06, 5.8, 23.21], [3.18, 7.98, 23.68], [1.06, 10.06, 23.94], [3.17, 1.26, 24.36], [5.29, 1.25, 2.19], [7.41, 10.06, 2.61], [5.29, 7.97, 2.87], [7.41, 5.8, 3.34], [5.29, 3.73, 3.72], [7.41, 1.68, 4.17], [5.29, 10.37, 4.61], [7.41, 8.29, 4.97], [5.29, 6.21, 5.36], [7.41, 4.15, 5.79], [5.28, 2.09, 6.19], [7.41, 0.01, 6.65], [5.29, 8.7, 7.09], [7.41, 6.64, 7.52], [5.23, 4.59, 7.97], [7.41, 2.51, 8.33], [5.3, 0.44, 8.67], [7.41, 9.12, 9.1], [5.23, 7.0, 9.54], [7.41, 4.98, 9.93], [5.22, 2.88, 10.39], [7.41, 0.75, 10.67], [5.28, 9.52, 11.07], [7.41, 7.51, 11.51], [5.29, 5.52, 11.95], [7.41, 3.52, 12.3], [5.28, 3.52, 14.23], [7.41, 5.52, 14.54], [5.29, 7.52, 15.02], [7.41, 9.54, 15.47], [5.29, 0.74, 15.88], [7.41, 2.83, 16.14], [5.28, 4.99, 16.62], [7.41, 7.06, 17.01], [5.29, 9.12, 17.45], [7.41, 0.43, 17.88], [5.29, 2.5, 18.23], [7.41, 4.57, 18.63], [5.29, 6.65, 19.05], [7.41, 8.71, 19.46], [5.29, 0.0, 19.91], [7.41, 2.08, 20.36], [5.29, 4.15, 20.78], [7.41, 6.22, 21.19], [5.29, 8.3, 21.59], [7.41, 10.37, 21.94], [5.29, 1.68, 22.38], [7.41, 3.74, 22.82], [5.29, 5.8, 23.21], [7.41, 7.97, 23.68], [5.29, 10.06, 23.94], [7.41, 1.26, 24.36]], "top_of_the_easiest_route_A": [[1.06, 7.42, 0.96], [3.17, 5.31, 1.12], [1.06, 3.24, 1.57], [3.17, 3.24, 24.98], [1.06, 5.31, 25.43], [3.17, 7.42, 25.59], [5.29, 7.42, 0.96], [7.41, 5.31, 1.12], [5.29, 3.24, 1.57], [7.41, 3.24, 24.98], [5.29, 5.31, 25.43], [7.41, 7.42, 25.59], [3.17, 7.29, 0.97], [1.06, 5.28, 1.25], [3.17, 3.27, 1.74], [1.06, 3.27, 24.81], [3.17, 5.28, 25.3], [1.06, 7.29, 25.58], [7.41, 7.29, 0.97], [5.29, 5.28, 1.25], [7.41, 3.27, 1.74], [5.29, 3.27, 24.81], [7.41, 5.28, 25.3], [5.29, 7.29, 25.58], [3.19, 1.22, 2.01], [1.08, 10.0, 2.49], [3.19, 7.91, 2.92], [1.08, 5.79, 3.28], [3.2, 3.72, 3.69], [1.09, 1.65, 4.12], [3.21, 10.37, 4.57], [1.1, 8.3, 4.99], [3.21, 6.22, 5.39], [1.1, 4.14, 5.78], [3.22, 2.07, 6.22], [1.11, -0.01, 6.63], [3.23, 8.7, 7.03], [1.11, 6.62, 7.47], [3.23, 4.55, 7.84], [1.11, 2.47, 8.26], [3.24, 0.39, 8.7], [1.14, 9.11, 9.16], [3.26, 7.05, 9.51], [1.13, 4.93, 9.87], [3.23, 2.86, 10.35], [1.13, 0.78, 10.75], [3.28, 9.59, 11.22], [1.25, 7.56, 11.87], [3.29, 5.46, 11.93], [1.08, 3.28, 12.34], [3.14, 3.42, 14.22], [0.94, 5.52, 14.59], [3.03, 7.6, 14.77], [0.96, 9.63, 15.32], [3.1, 0.82, 15.79], [1.0, 2.9, 16.19], [3.1, 4.98, 16.68], [0.97, 7.1, 17.02], [3.1, 9.14, 17.4], [1.0, 0.43, 17.85], [3.12, 2.51, 18.28], [1.0, 4.58, 18.71], [3.12, 6.65, 19.09], [1.0, 8.72, 19.52], [3.12, 0.02, 19.92], [1.01, 2.1, 20.33], [3.13, 4.16, 20.77], [1.02, 6.24, 21.16], [3.14, 8.32, 21.56], [1.02, 10.39, 21.98], [3.15, 1.66, 22.43], [1.03, 3.73, 22.86], [3.15, 5.8, 23.27], [1.04, 7.92, 23.63], [3.15, 10.01, 24.06], [1.04, 1.23, 24.54], [7.42, 1.22, 2.01], [5.31, 10.0, 2.49], [7.43, 7.91, 2.92], [5.31, 5.79, 3.28], [7.43, 3.72, 3.69], [5.32, 1.65, 4.13], [7.44, 10.37, 4.57], [5.33, 8.3, 4.99], [7.45, 6.22, 5.41], [5.33, 4.14, 5.81], [7.45, 2.07, 6.22], [5.34, -0.01, 6.64], [7.46, 8.69, 7.05], [5.35, 6.62, 7.44], [7.46, 4.55, 7.87], [5.34, 2.48, 8.28], [7.47, 0.4, 8.69], [5.37, 9.12, 9.13], [7.5, 7.05, 9.61], [5.36, 4.99, 9.98], [7.46, 2.87, 10.37], [5.36, 0.79, 10.78], [7.51, 9.55, 11.27], [5.39, 7.54, 11.67], [7.39, 5.46, 12.14], [5.3, 3.4, 12.32], [7.37, 3.44, 14.24], [5.27, 5.51, 14.4], [7.3, 7.58, 14.86], [5.19, 9.6, 15.29], [7.33, 0.83, 15.77], [5.23, 2.91, 16.18], [7.33, 5.03, 16.57], [5.2, 7.09, 16.96], [7.33, 9.16, 17.42], [5.23, 0.44, 17.86], [7.35, 2.51, 18.27], [5.23, 4.58, 18.69], [7.35, 6.65, 19.1], [5.23, 8.72, 19.5], [7.36, 0.02, 19.91], [5.25, 2.1, 20.32], [7.36, 4.17, 20.74], [5.25, 6.24, 21.14], [7.37, 8.32, 21.56], [5.26, 10.39, 21.98], [7.38, 1.66, 22.42], [5.27, 3.73, 22.86], [7.39, 5.8, 23.27], [5.27, 7.92, 23.63], [7.38, 10.01, 24.06], [5.28, 1.23, 24.54], [1.08, 1.25, 2.18], [3.2, 10.05, 2.6], [1.08, 7.97, 2.87], [3.2, 5.79, 3.32], [1.08, 3.73, 3.74], [3.21, 1.66, 4.16], [1.09, 10.36, 4.6], [3.21, 8.28, 4.95], [1.09, 6.22, 5.34], [3.22, 4.14, 5.77], [1.1, 2.06, 6.17], [3.23, -0.01, 6.64], [1.11, 8.71, 7.09], [3.23, 6.64, 7.48], [1.11, 4.53, 7.83], [3.23, 2.48, 8.31], [1.12, 0.43, 8.66], [3.23, 9.12, 9.09], [1.14, 6.96, 9.58], [3.18, 4.97, 9.9], [1.11, 2.88, 10.42], [3.24, 0.72, 10.66], [1.14, 9.52, 11.1], [3.3, 7.58, 11.43], [3.13, 3.53, 12.31], [1.08, 3.58, 14.24], [2.4, 6.21, 13.51], [0.87, 7.62, 15.09], [3.1, 9.58, 15.47], [1.0, 0.76, 15.89], [3.11, 2.93, 16.14], [1.04, 5.02, 16.66], [3.1, 7.01, 16.98], [1.0, 9.16, 17.46], [3.11, 0.46, 17.89], [1.0, 2.52, 18.24], [3.12, 4.57, 18.72], [1.0, 6.67, 19.07], [3.12, 8.73, 19.46], [1.01, 0.02, 19.92], [3.13, 2.09, 20.38], [1.01, 4.16, 20.78], [3.14, 6.24, 21.21], [1.02, 8.3, 21.6], [3.14, 10.38, 21.95], [1.03, 1.68, 22.39], [3.15, 3.75, 22.82], [1.03, 5.81, 23.22], [3.16, 7.98, 23.68], [1.04, 10.06, 23.94], [3.16, 1.26, 24.37], [5.31, 1.25, 2.18], [7.43, 10.05, 2.61], [5.31, 7.97, 2.87], [7.42, 5.79, 3.32], [5.31, 3.73, 3.73], [7.43, 1.66, 4.16], [5.32, 10.36, 4.6], [7.44, 8.28, 4.96], [5.33, 6.22, 5.36], [7.44, 4.14, 5.76], [5.33, 2.06, 6.19], [7.45, -0.01, 6.64], [5.35, 8.7, 7.08], [7.47, 6.63, 7.52], [5.35, 4.55, 7.9], [7.46, 2.49, 8.31], [5.36, 0.42, 8.68], [7.5, 9.09, 9.12], [5.39, 7.02, 9.52], [7.54, 4.99, 9.94], [5.34, 2.83, 10.43], [7.5, 0.72, 10.65], [5.4, 9.52, 11.07], [7.56, 7.46, 11.59], [5.34, 5.54, 11.99], [7.48, 3.56, 12.32], [5.21, 3.6, 14.23], [7.35, 5.55, 14.52], [5.21, 7.51, 14.99], [7.3, 9.57, 15.49], [5.2, 0.76, 15.9], [7.35, 2.86, 16.13], [5.16, 5.03, 16.62], [7.31, 7.06, 17.03], [5.2, 9.13, 17.44], [7.34, 0.46, 17.88], [5.24, 2.52, 18.24], [7.35, 4.59, 18.65], [5.23, 6.66, 19.04], [7.35, 8.72, 19.47], [5.24, 0.02, 19.91], [7.36, 2.09, 20.36], [5.26, 4.16, 20.78], [7.37, 6.24, 21.2], [5.25, 8.3, 21.6], [7.37, 10.38, 21.95], [5.26, 1.68, 22.39], [7.38, 3.74, 22.82], [5.27, 5.8, 23.22], [7.39, 7.98, 23.68], [5.27, 10.06, 23.94], [7.39, 1.26, 24.37]]}, "run_times": ["search for forms and paths on the learned potential PET-MAD (231 atoms): 1,871 s on 16 vCPUs (AMD EPYC).", "r²SCAN relaxations of forms, paths and saddles in the DFT code, 10 runs (231 atoms): 13 to 142 s each on one H100.", "force constants on the learned potential PET-MAD, from which DFT's optimiser starts, 8 runs (231 atoms): 65 to 313 s each on 8 vCPUs (AMD EPYC, Intel Xeon).", "search for forms and paths on the learned potential PET-MAD, 7 runs (127 to 231 atoms): 3 to 188 s each on 8 vCPUs (AMD EPYC, Intel Xeon).", "r²SCAN single point, with a search for lower electronic states, in the DFT code, 13 runs (231 atoms): 75 to 113 s each on one H100.", "PBEsol stresses of the perfect crystal, for its lattice, in the DFT code (2 atoms): 5 s on 16 vCPUs (AMD EPYC).", "PBEsol single point, with a search for lower electronic states, in the DFT code, 5 runs (231 to 232 atoms): 37 to 42 s each on one H100.", "RPBE stresses of the perfect crystal, for its lattice, in the DFT code (2 atoms): 5 s on 16 vCPUs (AMD EPYC).", "RPBE single point, with a search for lower electronic states, in the DFT code, 5 runs (231 to 232 atoms): 37 to 47 s each on one H100.", "r²SCAN single point, with a search for lower electronic states, in the DFT code (232 atoms): 71 s on one H200.", "r²SCAN relaxations of forms, paths and saddles in the DFT code, 2 runs (127 atoms): 527 to 565 s each on 8 vCPUs (AMD EPYC).", "r²SCAN single point, with a search for lower electronic states, in the DFT code, 3 runs (127 to 128 atoms): 272 to 316 s each on 16 vCPUs (AMD EPYC).", "PBEsol single point, with a search for lower electronic states, in the DFT code, 2 runs (127 atoms): 18 to 22 s each on one H200.", "RPBE single point, with a search for lower electronic states, in the DFT code, 2 runs (127 atoms): 20 to 22 s each on one H200.", "PBEsol single point, with a search for lower electronic states, in the DFT code (128 atoms): 151 s on 16 vCPUs (AMD EPYC).", "RPBE single point, with a search for lower electronic states, in the DFT code (128 atoms): 141 s on 16 vCPUs (AMD EPYC)."]}